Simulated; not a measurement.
{"subject": "Segregation of O to the Σ13 (510)[001] symmetric tilt boundary of Cu (fcc)", "series": ["Guests at the Σ13 (510)[001] symmetric tilt boundary of Cu (fcc), in which the guest changes", "O at the grain boundaries of Cu (fcc), in which the boundary changes", "O at the Σ13 (510)[001] symmetric tilt boundary of fcc metals, in which the host changes"], "method": "Plane-wave PAW r²SCAN, at a cutoff of 540 eV, with no spin–orbit coupling, zero-point energy or entropy. The periodic cell has 204 sites and one guest for every 0.98 nm² of the boundary, 9.1 Å from its images. Its size is fixed, and its second boundary, whose atoms are held, is 12.1 Å away. The learned potential PET-MAD proposed forms at the boundary from 72 starts. r²SCAN relaxed 7 of those forms, mostly the likeliest to be lowest. The perfect crystal, in a cell of 108 sites, was searched likewise. The starts had the guest both on sites and in holes, and an atom that it replaces goes to the perfect crystal. A guest beside a vacancy wasn't tried, and a large one may lie lower there. Relaxations ran to 0.015 eV/Å, looser than the program's default, on 4 k-points with a Gaussian smearing of 0.25 eV. Each energy is a single point on 25 k-points, at a smearing of 0.15 eV, with a search for lower electronic states, extrapolated to no smearing. In those the program solves a few k-points and interpolates to the rest, which isn't its default, and the search's trials take a coarser mesh. The other cells' meshes are about as dense. The other methods are such single points on r²SCAN's lowest structures, scaled to their own volume of Cu: PBEsol (510 eV, lengths × 0.9964) and RPBE (510 eV, lengths × 1.0269). Neighbours are an element's atoms up to 1.25 times as far as its nearest. A segregation energy is a form's energy less that of the guest's lowest form in the perfect crystal, so a negative one means that the boundary binds it. Whether the guest would dissolve or precipitate isn't tested.", "known_errors": "In our tests on 14 cases in metals, twice the area moved the lowest segregation energy by 0.04 eV on average (6% of the mean size, and at most 0.20 eV), and the change in the work of separation by 0.05 eV on average (5% of the mean size, and at most 0.39 eV). Harder searches on other potentials found a form over 0.05 eV lower, in the bulk or at the boundary, in none of 40 random cases, and on the faces in 1 of 40.", "lab_check": "This sort missed its lab check, of segregation energies in metals. Differences between guests' enthalpies in one metal were off by 0.43 eV, or 139% of their measured size. The median of three of our higher-energy boundaries stood for a polycrystal. Ours is the lowest site's energy at 0 K, while a measurement is made hot, and averages over many sites.", "clean_boundary": {"method": "r²SCAN", "crystal": "fcc", "sigma": 13, "disorientation_deg": 22.62, "energy_J_m2": 0.942, "excess_volume_A": 0.22, "work_of_separation_J_m2": 2.78, "roomiest_hole_radius_A": 2.04, "roomiest_hole_radius_in_the_bulk_A": 1.79, "repeat_in_coincidence_cells": 1, "found_by": "A search of 1,031 trials on interatomic potentials, ranked by the learned PET-MAD, varied the grains' slide, the boundary's number of atoms and its repeat, at the crystal's composition. r²SCAN relaxed the lowest candidates, and this is the lowest of those that ended soundly, or the simplest that ties with it. Another form lies within 3% of its energy."}, "in_the_perfect_crystal": [{"form": "interstitial", "r²SCAN": {"nearest_site_of_the_clean_cell_A": 1.79, "guest_to_neighbours_A": {"Cu": [1.96, 1.96, 1.96, 1.96, 1.97, 1.97]}, "guest_Voronoi_volume_A3": 7.6, "largest_move_of_the_host_A": 0.18, "guest_Bader_charge_e": -1.17}}, {"form": "in place of Cu", "r²SCAN": {"site_without_the_guest": {"neighbours": "12 Cu at a mean 2.53 Å", "Voronoi_volume_A3": 11.4}, "guest_off_that_site_A": 0.98, "guest_to_neighbours_A": {"Cu": [2.0, 2.0, 2.0, 2.01]}, "guest_Voronoi_volume_A3": 10.8, "largest_move_of_the_host_A": 0.07, "guest_Bader_charge_e": -1.06, "above_the_lowest_eV": 0.28}}], "at_the_boundary": [{"form": "interstitial, 0.2 Å from the plane", "such_places_per_nm2": 3.07, "r²SCAN": {"nearest_site_of_the_clean_cell_A": 1.76, "guest_to_neighbours_A": {"Cu": [1.94, 2.04, 2.07, 2.07, 2.08, 2.18]}, "guest_Voronoi_volume_A3": 8.9, "largest_move_of_the_host_A": 0.4, "guest_Bader_charge_e": -1.15, "segregation_energy_eV": -1.34}}, {"form": "interstitial, 1.4 Å from the plane", "such_places_per_nm2": 6.14, "r²SCAN": {"nearest_site_of_the_clean_cell_A": 1.45, "guest_to_neighbours_A": {"Cu": [1.98, 2.04, 2.05, 2.07, 2.07]}, "guest_Voronoi_volume_A3": 9.4, "largest_move_of_the_host_A": 0.53, "guest_Bader_charge_e": -1.11, "segregation_energy_eV": -1.06}}, {"form": "interstitial, on the plane", "such_places_per_nm2": 3.07, "r²SCAN": {"nearest_site_of_the_clean_cell_A": 1.65, "guest_to_neighbours_A": {"Cu": [1.99, 1.99, 2.02, 2.06, 2.09, 2.12]}, "guest_Voronoi_volume_A3": 8.7, "largest_move_of_the_host_A": 0.39, "guest_Bader_charge_e": -1.16, "segregation_energy_eV": -0.97}}, {"form": "interstitial, 0.8 Å from the plane", "such_places_per_nm2": 6.14, "r²SCAN": {"nearest_site_of_the_clean_cell_A": 1.53, "guest_to_neighbours_A": {"Cu": [1.95, 1.98, 1.98, 1.99, 2.22]}, "guest_Voronoi_volume_A3": 9.8, "largest_move_of_the_host_A": 0.51, "guest_Bader_charge_e": -1.1, "segregation_energy_eV": -0.88}}, {"form": "in place of Cu, on the plane (the tightest site)", "such_places_per_nm2": 3.07, "r²SCAN": {"site_without_the_guest": {"neighbours": "10 Cu at a mean 2.41 Å", "Voronoi_volume_A3": 10.6}, "guest_off_that_site_A": 0.68, "guest_to_neighbours_A": {"Cu": [1.95, 1.95, 2.14, 2.15, 2.19, 2.22]}, "guest_Voronoi_volume_A3": 9.7, "largest_move_of_the_host_A": 0.22, "guest_Bader_charge_e": -1.09, "segregation_energy_eV": -0.8}}], "lowest_form": {"segregation_energy_eV": {"r²SCAN": -1.34, "PBEsol": -1.32, "RPBE": -1.13}, "agreement": "The methods agree on the sign. In r²SCAN, PBEsol and RPBE the boundary binds the guest. They span 0.21 eV, or 16% of the largest."}, "cohesion": {"method": "The cell is parted at the weakest cut that was found for the clean boundary (others may be as weak) by 13 Å of vacuum, with a dipole correction, and relaxed. The change in the work of separation is the guest's energy on the faces less that in its lowest form at the boundary (Rice and Wang's measure), so a positive one strengthens it and a negative one embrittles it. This is ideal brittle parting, with no plasticity, and it matters only as far as the guest gathers there. r²SCAN relaxed 6 of the potential's forms on the faces.", "lab_check": "This sort passed its lab check, of the sign of a guest's effect on cohesion in metals. Most of those measurements are loose, and the size of the change is unchecked.", "with_the_guest_in_its_lowest_form_on_or_just_under_either_face": {"form": "added, 0.2 Å beyond the outermost plane of a face", "r²SCAN": {"guest_to_neighbours_A": {"Cu": [1.96, 1.97, 1.97, 1.97]}, "largest_move_of_the_host_A": 0.11, "guest_Bader_charge_e": -1.08, "change_in_work_function_eV": 0.1, "segregation_energy_eV": -2.28}, "change_in_work_of_separation_eV_per_guest": {"r²SCAN": -0.94, "PBEsol": -1.07, "RPBE": -0.94}, "at_this_coverage": {"r²SCAN": {"J_m2": -0.15, "percent_of_the_clean_work": -5.5}}, "agreement": "The methods agree on the sign. In r²SCAN, PBEsol and RPBE it lowers the work of separation of the boundary. They span 0.13 eV, or 12% of the largest."}, "with_the_guest_left_where_that_cut_finds_it": {"form": "added, in the outermost plane of a face", "r²SCAN": {"guest_to_neighbours_A": {"Cu": [1.96, 1.97, 1.97, 1.98]}, "largest_move_of_the_host_A": 0.11, "guest_Bader_charge_e": -1.08, "change_in_work_function_eV": 0.09, "segregation_energy_eV": -2.23}, "change_in_work_of_separation_eV_per_guest": {"r²SCAN": -0.88, "PBEsol": -1.02, "RPBE": -0.89}, "at_this_coverage": {"r²SCAN": {"J_m2": -0.14, "percent_of_the_clean_work": -5.2}}, "agreement": "The methods agree on the sign. In r²SCAN, PBEsol and RPBE it lowers the work of this parting, which isn't the easiest. They span 0.14 eV, or 14% of the largest."}}, "structure": {"about": "The lowest form at the boundary, relaxed in r²SCAN, in Å, from the guest outwards. The boundary is normal to z.", "cell": [[10.727, 0.0, 0.0], [0.0, 9.116, 0.0], [0.0, 0.0, 24.288]], "atoms": "O 0.00 0.00 0.00; Cu 0.00 1.64 -1.04; Cu 0.00 -2.02 0.29; Cu 1.99 -0.14 0.57; Cu -1.98 -0.13 0.59; Cu 0.00 1.52 1.42; Cu 0.00 -0.57 -2.10; Cu 0.00 -0.60 2.64; Cu 1.79 -2.21 -1.68; Cu -1.80 -2.21 -1.69; Cu 1.80 1.19 -2.59; Cu -1.81 1.19 -2.59; Cu 1.80 -2.20 2.20; Cu -1.80 -2.20 2.20; Cu 0.00 3.65 0.26; Cu 1.82 1.13 3.00; Cu -1.82 1.13 3.00; Cu 3.52 1.50 -0.91; Cu -3.53 1.50 -0.91; Cu 1.79 3.35 -1.29; Cu -1.79 3.35 -1.29; Cu -3.63 -1.95 0.25; Cu 3.62 -1.95 0.25; Cu 3.56 -0.59 -2.00; Cu -3.57 -0.59 -2.01; Cu 1.80 3.29 1.77; Cu -1.80 3.28 1.77; Cu 1.81 -3.74 0.26; Cu -1.81 -3.74 0.26; Cu 0.00 -3.89 -1.53; Cu 3.67 1.51 1.42; Cu -3.68 1.50 1.42; Cu 0.00 3.06 -2.96; Cu 0.00 0.86 -4.23; Cu 1.79 -0.89 -3.88; Cu -1.80 -0.89 -3.88; Cu 0.00 -2.56 -3.58; Cu 0.00 -3.91 2.04; Cu 3.61 -0.60 2.52; Cu -3.61 -0.60 2.52; Cu 0.00 2.99 3.39; Cu 0.00 0.85 4.71; Cu 1.80 -0.90 4.40; Cu -1.81 -0.90 4.40; Cu 0.00 -2.59 4.09; Cu 3.57 3.61 0.25; Cu -3.58 3.61 0.25; Cu 5.36 -0.07 0.07; Cu 3.58 3.01 -2.92; Cu -3.59 3.01 -2.92; Cu 3.58 -3.91 -1.53; Cu -3.59 -3.91 -1.53; Cu 3.59 0.85 -4.22; Cu -3.60 0.85 -4.22; Cu 1.79 2.66 -4.62; Cu -1.80 2.66 -4.62; Cu 3.58 -2.56 -3.57; Cu -3.59 -2.56 -3.57; Cu 1.79 -4.28 -3.27; Cu -1.80 -4.28 -3.27; Cu 3.57 -3.93 2.04; Cu -3.58 -3.93 2.04; Cu 3.58 3.00 3.43; Cu -3.58 3.00 3.43; Cu -0.01 -1.19 -5.69; Cu 3.57 0.84 4.74; Cu 1.79 -4.32 3.75; Cu -3.57 0.84 4.74; Cu -1.79 -4.32 3.75; Cu 1.78 2.62 5.09; Cu -1.79 2.62 5.09; Cu 3.57 -2.58 4.08; Cu 5.36 1.13 -2.47; Cu -3.58 -2.58 4.08; Cu 5.36 -2.18 -1.67; Cu 5.36 -2.22 2.18; Cu 1.79 0.54 -5.98; Cu -1.80 0.54 -5.98; Cu 5.36 1.16 3.09; Cu -0.01 -1.20 6.19; Cu 1.79 -2.92 -5.37; Cu -1.80 -2.92 -5.37; Cu 5.36 3.29 -1.27; Cu 5.36 3.32 1.79; Cu 5.36 -3.76 0.25; Cu 5.36 -0.89 -3.87; Cu -0.01 4.45 -5.00; Cu -0.01 2.28 -6.32; Cu 1.78 0.53 6.49; Cu -1.79 0.53 6.49; Cu 1.78 -2.95 5.86; Cu -1.79 -2.95 5.86; Cu 3.57 -1.19 -5.69; Cu -3.59 -1.19 -5.69; Cu 5.36 -0.91 4.38; Cu -0.01 4.40 5.47; Cu -0.01 2.26 6.81; Cu 3.57 -1.21 6.19; Cu -3.58 -1.21 6.19; Cu 5.36 2.64 -4.59; Cu 3.58 4.43 -4.98; Cu -3.59 4.43 -4.98; Cu 5.36 -4.30 -3.25; Cu 3.58 2.28 -6.32; Cu -3.59 2.28 -6.32; Cu -0.01 0.24 -7.79; Cu -0.01 -3.29 -7.09; Cu 1.78 -1.50 -7.46; Cu -1.80 -1.50 -7.46; Cu 5.36 -4.31 3.77; Cu 5.36 2.64 5.11; Cu 3.57 4.42 5.48; Cu -3.58 4.42 5.48; Cu 3.56 2.27 6.82; Cu 1.78 4.04 -6.70; Cu -3.58 2.27 6.82; Cu -1.80 4.04 -6.71; Cu 5.36 0.53 -5.99; Cu 5.36 -2.93 -5.35; Cu -0.01 -3.31 7.57; Cu 1.78 -1.51 7.95; Cu -1.80 -1.51 7.95; Cu -0.01 0.22 8.29; Cu 1.78 4.02 7.19; Cu 5.36 0.53 6.49; Cu -1.79 4.02 7.19; Cu 5.36 -2.95 5.87; Cu 1.78 1.90 -8.09; Cu -1.80 1.90 -8.09; Cu 3.57 0.23 -7.79; Cu -3.59 0.23 -7.79; Cu 3.57 -3.30 -7.08; Cu -3.59 -3.30 -7.08; Cu 1.78 1.89 8.59; Cu -1.79 1.89 8.59; Cu 3.56 -3.31 7.58; Cu -3.58 -3.31 7.58; Cu 3.56 0.22 8.29; Cu -3.58 0.23 8.29; Cu -0.01 3.63 -8.42; Cu 5.36 -1.50 -7.46; Cu -0.01 -1.80 -9.16; Cu 5.36 4.03 -6.69; Cu -0.01 3.62 8.91; Cu 1.78 -3.67 -8.75; Cu -1.80 -3.67 -8.75; Cu 5.35 -1.51 7.96; Cu -0.01 -1.81 9.65; Cu 1.78 -0.07 -9.66; Cu -1.80 -0.07 -9.66; Cu 5.36 4.02 7.20; Cu 3.57 3.63 -8.42; Cu -3.59 3.63 -8.42; Cu 5.35 1.90 -8.10; Cu 3.57 -1.80 -9.16; Cu -3.59 -1.80 -9.16; Cu 1.78 -3.68 9.25; Cu -0.01 1.51 -10.00; Cu -1.80 -3.68 9.25; Cu 3.56 3.62 8.91; Cu -3.58 3.62 8.91; Cu 5.35 1.89 8.59; Cu 1.78 -0.08 10.16; Cu -1.80 -0.08 10.16; Cu 3.56 -1.81 9.65; Cu -3.59 -1.81 9.65; Cu -0.01 1.51 10.49; Cu 3.56 1.51 -10.00; Cu -3.59 1.51 -10.00; Cu 1.78 3.24 -10.13; Cu -1.80 3.24 -10.13; Cu 5.35 -3.67 -8.75; Cu 5.35 -0.07 -9.66; Cu 1.78 -2.17 -10.74; Cu -1.80 -2.17 -10.74; Cu -0.01 -3.97 -10.38; Cu 3.56 1.51 10.49; Cu -3.59 1.51 10.49; Cu 1.78 3.24 10.62; Cu -1.80 3.24 10.62; Cu 5.35 -3.68 9.25; Cu 5.35 -0.08 10.15; Cu -0.01 -3.97 10.87; Cu 1.78 -2.17 11.24; Cu -1.80 -2.17 11.24; Cu 3.56 -3.97 -10.38; Cu -3.59 -3.97 -10.38; Cu 5.35 3.24 -10.13; Cu -0.01 -0.60 -11.90; Cu 1.78 1.24 -11.90; Cu -1.80 1.24 -11.90; Cu 3.56 -3.97 10.87; Cu -3.59 -3.97 10.87; Cu 5.35 -2.17 -10.74; Cu -0.01 3.08 -11.90; Cu 5.35 3.24 10.62; Cu 3.56 -0.60 -11.90; Cu -3.59 -0.60 -11.90; Cu 5.35 -2.17 11.24; Cu 1.78 -4.28 -11.90; Cu -1.80 -4.28 -11.90; Cu 3.56 3.08 -11.90; Cu -3.59 3.08 -11.90; Cu 5.35 1.24 -11.90; Cu 5.35 -4.28 -11.90"}, "run_times": ["relaxations with the learned potential PET-MAD, which propose the guest's sites, 4 runs (108 to 204 atoms): 90 to 859 s each on 16 vCPUs (AMD EPYC).", "r²SCAN relaxation, 4 runs (108 to 109 atoms): 102 to 119 s each on 8 vCPUs (AMD EPYC).", "r²SCAN single point, with a search for lower electronic states, in the DFT code, 3 runs (108 to 109 atoms): 39 to 44 s each on one H200.", "PBEsol stresses of the perfect crystal, for its lattice, in the DFT code (1 atoms): 4 s on 16 vCPUs (AMD EPYC).", "PBEsol single point, with a search for lower electronic states, in the DFT code, 2 runs (108 to 109 atoms): 24 to 27 s each on one H200.", "RPBE stresses of the perfect crystal, for its lattice, in the DFT code (1 atoms): 5 s on 16 vCPUs (AMD EPYC).", "RPBE single point, with a search for lower electronic states, in the DFT code, 2 runs (108 to 109 atoms): 30 s each on one H200.", "r²SCAN relaxation, 9 runs (204 to 205 atoms): 235 to 1,713 s each on 16 vCPUs (AMD EPYC, Intel Xeon).", "r²SCAN single point, with a search for lower electronic states, in the DFT code (204 atoms): 2,221 s on 32 vCPUs (Intel Xeon).", "r²SCAN relaxation, 11 runs (203 to 205 atoms): 16 to 27 s each on one H100.", "r²SCAN single point, with a search for lower electronic states, in the DFT code, 9 runs (204 to 205 atoms): 64 to 101 s each on one H100.", "PBEsol single point, with a search for lower electronic states, in the DFT code, 5 runs (204 to 205 atoms): 38 to 64 s each on one H100.", "RPBE single point, with a search for lower electronic states, in the DFT code, 5 runs (204 to 205 atoms): 40 to 63 s each on one H100."]}